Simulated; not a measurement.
{"capacitor": "A film of wurtzite Al₀.₆₇Sc₀.₃₃N (0001), 8 cation planes thick, at the polar bulk's lattice, between Mo(110) electrodes, polarised upwards, with one N vacancy in the outermost layer at the bottom face", "model": "It's a periodic stack at 0 K, which starts as one domain with abrupt, coherent interfaces, though the search may move their outermost anions. One slab of the electrode joins the film's top to the next image's bottom, which shorts the capacitor. The cell's area is 82.9 Å², each plane has 9 of the film's cations, and the electrodes are strained onto it. The alloy is one ordered arrangement, with the same composition in every layer, and its rarer cations in zigzag chains of neighbours across the film, so its gap can differ from a random alloy's. Unless a change is named, the film starts stoichiometric, in whole bilayers. Polarisation is counted from the flat, layered form's, so it points to the metal-polar face.", "method": "Plane-wave PAW DFT in VASP 6.6.1 at 520 eV, with 3 irreducible k-points, Gaussian smearing of 0.15 eV and no spin. For each face the learned potential PET-MAD proposed structures, from a basin-hopping search of the registry and the outermost atoms' places, at one orientation of the electrode. Where it found several low ones, they were ranked by three DFT steps each, in a film of 6 cation planes whose middle was held as in the bulk. The whole stack's atoms and its third cell vector were then relaxed in r²SCAN+rVV10, with PET-MAD proposing the steps. Every other method is a single point on that structure. In that relaxed stack PET-MAD tried 9 anions to take. After three DFT steps its best starts had 0.30 eV, 0.18 eV, 0.00 eV and 0.31 eV (from the unrelaxed site) over the one that was relaxed in r²SCAN+rVV10, as a neutral cell. The defect repeats every 83 Å² (1.2×10¹⁴ cm⁻²), with its nearest image 5.6 Å away. A defect can trade electrons with the electrodes, and a charged one is then a sheet of charge, which can cost more than a dilute one would. The N goes to N₂ at 0 K, with no zero-point energy or correction of the molecule's binding. Where atoms took each other's sites, the defect is given where it ended. The emptied site is carried with the cation planes beside it. The bands' shifts are those of the electrostatic potential at the cations. A barrier is the distance from the Fermi level to the film's band edge, extrapolated to its outermost cations along the straight line of the electrostatic potential at its middle's atoms, whose slope is the field. In a polar (001) fluorite that line is fitted with a tail from each face, which falls to 31% a plane, so its field is the one that the middle would have without the faces' distortions. r²SCAN+rVV10's edges are those of a crystal that repeats the film's middle, on a Γ-centred mesh and without spin–orbit coupling. A layer's offset is null where it lacks a fifth or more of the bulk's anions.", "known_errors": "These energies have no measured values to be checked against. Faces of nearly the same energy can have very different barriers, and the search can miss a lower one. Between HfO₂, Hf₀.₅Zr₀.₅O₂ and ZrO₂ on one electrode, beyond the usual shift between those films, 30% of the barriers differed by over 0.25 eV (14% of their mean), and the worst by 2.5 eV, which can reverse the change on switching. So such a difference may come from the face that was found, and not from the film or electrode.", "numerical_checks": "The relaxation took 4 DFT points, and left a largest force of 0.026 eV/Å. A single point with spin ended with no moment over 0.05 µB.", "the_film's_bulk": {"lattice": "stress-free", "atoms_in_its_cell": 12, "that_cell's_r²SCAN+rVV10_edges_A": [5.636, 5.657, 4.96], "angles_deg": [90.0, 90.0, 119.9], "gaps_eV": {"r²SCAN+rVV10": 3.28, "PBEsol": 2.8, "LDA": 2.75, "RPBE": 2.94, "TASK": 3.93, "HSE06": 4.2}, "the_polar_phase's_r²SCAN+rVV10_polarisation_across_the_film_uC_per_cm2": 106.3, "its_PBEsol_optical_permittivity": 5.7}, "the_electrodes": {"crystal": "bcc Mo", "face": "Mo(110)", "r²SCAN+rVV10_bulk_a_b_c_A": [3.14, 3.14, 3.14], "principal_strains_to_fit_the_film_percent": [3.6, -4.3], "atomic_planes": 5, "atoms_in_its_first_plane": {"Mo": 12}}, "energy_to_make_it_eV": {"r²SCAN+rVV10": 2.59, "PBEsol": 2.25, "LDA": 2.64, "RPBE": 1.78, "the_methods_agree_in_sign": "yes", "PBEsol_on_a_finer_k-mesh": 2.2}, "without_the_defect": {"outcome": "It stays polar, with 103% of the bulk's polarisation across its middle.", "r²SCAN+rVV10_barriers_at_the_bottom_and_top_eV": {"for_electrons": [1.06, 1.43], "for_holes": [2.29, 1.92]}, "r²SCAN+rVV10_upward_field_MV_per_cm": 2.1}, "r²SCAN+rVV10_surroundings": {"the_emptied_site": {"height_above_the_bottom_cation_plane_A": -0.67, "its_nearest_atoms_before_A": "Al 1.91; Al 1.95; Sc 2.13; Mo 2.26; Mo 2.32; Mo 2.98", "and_after_A": "Al 1.87; Mo 1.98; Sc 1.98; Al 2.10; Mo 2.51; Mo 2.85; N 2.93"}, "electrons_that_the_electrode's_own_atoms_gain_at_the_bottom_and_top_by_Bader": [1.02, 0.0], "cation_planes_from_the_bottom": {"height_A": [0.0, 2.47, 4.96, 7.45, 9.94, 12.43, 14.92, 17.43], "cations'_offset_above_their_layer's_anions_A": [0.51, 0.51, 0.51, 0.52, 0.52, 0.52, 0.52, 0.55], "that_offset_in_the_bulk_A": [0.5, 0.5, 0.5, 0.5, 0.5, 0.5, 0.5, 0.5], "states_at_the_Fermi_level_per_eV_and_cation": [0.05, 0.0052, 0.00068, 0.00011, 0.00028, 0.0014, 0.012, 0.058], "cations'_mean_Bader_charge_e": [2.07, 2.23, 2.23, 2.22, 2.23, 2.23, 2.22, 2.03], "that_offset_without_the_defect_A": [0.54, 0.51, 0.52, 0.52, 0.52, 0.52, 0.52, 0.55], "the_defect's_shift_of_the_bands_against_the_Fermi_level_eV": [-0.02, -0.02, 0.01, 0.02, 0.02, 0.01, 0.0, 0.0]}}, "r²SCAN+rVV10_structure": {"formula": "Sc24N71Al48Mo60", "cell_A": [[5.636, 0.0, 0.0], [-2.818, 14.715, 0.0], [-2.163, -0.277, 31.366]], "only_these_atoms_are_printed": "those within 4.5 Å of the defect", "the_emptied_site_x_y_z_A": [1.81, 12.94, -0.67], "atoms_x_y_z_A": "Mo 2.60 13.76 -4.72; Mo 1.65 11.28 -4.70; Mo -0.46 10.26 -2.69; Mo 4.42 0.34 -2.57; Mo -2.15 12.51 -2.48; Mo 1.65 0.11 -2.45; Mo 2.31 9.90 -2.42; Mo 0.84 12.55 -2.35; N -0.93 11.55 -0.90; N 4.35 1.82 -0.79; N 2.07 9.78 -0.18; N 1.74 0.07 -0.10; Al 2.81 11.47 -0.09; Sc -0.04 9.73 -0.08; Al -0.19 13.15 -0.05; Sc 2.54 14.67 -0.04; Al 2.60 1.69 0.03; N 2.90 11.72 1.76; N 0.05 12.92 1.79; N 5.33 0.04 2.14; Sc 1.82 0.01 2.31; Sc 1.91 9.84 2.32; Al -1.00 11.51 2.47; Al 1.78 13.05 2.49"}, "run_times": ["r²SCAN+rVV10 relaxation of the film's bulk crystal in VASP (12 atoms): 1,844 s on 32 vCPUs (AMD EPYC).", "r²SCAN+rVV10, PBEsol, LDA, RPBE, TASK band edges of the film's bulk crystal in VASP (12 atoms): 82 s on 32 vCPUs (Intel Xeon).", "HSE06 band edges of the film's bulk crystal in VASP (12 atoms): 927 s on 32 vCPUs (AMD EPYC).", "r²SCAN+rVV10 Berry phases and PBEsol optical permittivity of the film's bulk crystal in VASP (12 atoms): 672 s on 32 vCPUs (AMD EPYC).", "r²SCAN+rVV10 relaxation of an electrode's bulk crystal in VASP (2 atoms): 164 s on 16 vCPUs (AMD EPYC).", "r²SCAN+rVV10 relaxation and single points of a molecule in VASP (2 atoms): 178 s on 16 vCPUs (AMD EPYC).", "search for an interface's structure with the learned potential PET-MAD, 2 runs (132 atoms): 606 to 781 s each on 32 vCPUs (AMD EPYC).", "first relaxation of a capacitor with the learned potential PET-MAD, 8 runs (168 to 204 atoms): 15 to 27 s each on 8 vCPUs (AMD EPYC).", "r²SCAN+rVV10 relaxation of a capacitor in VASP, with steps from PET-MAD, 13 runs (168 to 204 atoms): 2,495 to 6,011 s each on 32 vCPUs (AMD EPYC, Intel Xeon).", "search for a defect's site with the learned potential PET-MAD (204 atoms): 90 s on 32 vCPUs (AMD EPYC).", "r²SCAN+rVV10 single point of a capacitor in VASP, with Bader charges by critic2, 2 runs (203 to 204 atoms): 1,691 to 1,944 s each on 32 vCPUs (AMD EPYC, Intel Xeon).", "PBEsol, LDA, RPBE single points of a capacitor in VASP, 2 runs (203 to 204 atoms): 1,574 to 2,003 s each on 32 vCPUs (AMD EPYC, Intel Xeon).", "PBEsol single point of a capacitor in VASP, 2 runs (203 to 204 atoms): 1,101 to 1,365 s each on 32 vCPUs (AMD EPYC, Intel Xeon).", "r²SCAN+rVV10 single point of a capacitor with spin in VASP, 2 runs (203 to 204 atoms): 2,854 to 2,960 s each on 32 vCPUs (Intel Xeon).", "TASK single point of a capacitor in VASP (204 atoms): 3,376 s on 32 vCPUs (AMD EPYC).", "r²SCAN+rVV10 band edges and Berry phase of a crystal that repeats the film's middle in VASP (12 atoms): 150 s on 32 vCPUs (AMD EPYC)."]}